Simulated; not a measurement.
{"material": "Pm-3m ThTe(110) on Fm-3m Na₂O(110)", "family": "metals on semiconductors and insulators", "design": {"substrate": "Na2O", "film": "ThTe", "fit": 1}, "method": "One abrupt interface between two stoichiometric slabs in vacuum, at 0 K, with the film strained to the substrate. Indices are on the axes of each space group's standard setting. Each crystal was relaxed beforehand in r²SCAN+rVV10 in VASP. The learned potential PET-MAD ranked its faces and endings, and with D3 chose the arrangement, and but for magnetic metals and some other magnets set the film's thinning and inner displacements and each slab's far face, which DFT holds as they are. r²SCAN+rVV10 in our DFT code (PAW, 480 eV, dipole correction) relaxed up to 6 Å on each side of the interface, and the same atoms of each slab alone, for up to three pairs of endings. The values are those of the pair with the highest work of separation less the cost of its two cuts, which is the potential's less what the bare slabs gain in DFT. Band edges are those of the unstrained bulk crystals in HSE06, plus any spin–orbit shift from r²SCAN in VASP, lined up by the atoms' potentials in each slab's middle, and followed to the interface along any field there.", "check_against_measurements": {"summary": "The barriers were compared with published measurements on 249 pairs, whatever face was measured and with a pair's two barriers related by its measured gap, and were 0.45 eV off for electrons and 0.53 for holes (root mean square), with the largest misses on wide gaps. Their differences between two substrates under one metal beat predicting none, though for electrons only narrowly without the gaps of over 5 eV, but those between two metals on one substrate didn't: they were 0.44 eV off against 0.38, though 70% of those measured at 0.2 eV or more had the right sign. The works were compared with those of 62 pairs, mostly from liquid drops on ceramics or glass and then raised by 28% (the median by which the solid metals' calculated surface energies exceed their liquids' measured surface tensions), and were 0.76 J/m² too high on average, most of all on nitrides, SiC and diamond, and their differences were worse than predicting none (1.04 against 0.54 J/m²). The dipole is unchecked. Where two metals' barriers were calculated to differ by 0.65 eV or more, the measured difference was typically a third of that, so a ranking of metals is the calculation's, and may not hold in real contacts. The 25 electron barriers that were calculated at 0.6 eV or less, with 1.5 eV or more for holes, were 0.5 eV too low on average. About a fifth of the library was added after this comparison: most of its magnets, ordered alloys and semimetals, every crystal of over 24 atoms, and those with Pr, Nd or a noble gas. Eleven electron barriers with those metals, seven of them Cr's, were then 0.77 eV off, or 0.43 without Cr on BN, which was 2.2 eV too low. Three more were stopped unfinished.", "properties": {"electron barrier": {"bar": "missed, with an error in a change of substrate of 0.63 eV, against a bar of 0.40 and 1.31 for predicting no change", "least_change_taken_as_resolved": "0.65 eV"}, "hole barrier": {"bar": "missed, with an error in a change of substrate of 0.80 eV, against a bar of 0.40 and 1.71 for predicting no change", "least_change_taken_as_resolved": "0.8 eV"}}, "failed": {"a barrier's change between two metals on one substrate": "an error of 0.44 eV, against a bar of 0.40 and 0.38 for predicting no change", "work of separation": "an error in a change of 1.04 J/m², against a bar of 0.45 and 0.54 for predicting no change"}}, "known_limit": "Against measurements of liquid metals on crystals with a gap, this method's works of separation did worse than predicting no change. They are those of ideal, clean faces, and can be many times the measured ones, above all on diamond, SiC and nitrides. Our DFT code often warns that a k-mesh, which is shifted off Γ, lacks the crystal's symmetry. For 107 bulk crystals with that warning, the HSE06 gaps were within 0.1 eV of VASP's. Its effect on the slabs is untested.", "warnings": ["Nothing tests how far the two crystals would react in time, or whether this interface could be grown. Other faces, endings or oxygen contents can give very different values."], "caution": "Some of these results are doubtful; see the notes after them.", "substrate": {"formula": "Na2O", "space_group": "Fm-3m", "lattice_lengths_A": [5.461, 5.461, 5.461], "face": "(110)", "cells_in_the_ending": 1, "outer_planes_before_relaxing": "Na₂O, Na₂O at 1.9 Å", "on_the_relaxed_bare_face": "each element's outermost atom lies at a depth of 0.0 Å for Na and 0.2 Å for O", "hse06_gap_eV": 3.59, "r2scan_rvv10_gap_without_spin_orbit_coupling_eV": 2.64, "spin_orbit_coupling_included": false, "bare_ionisation_energy_eV": 4.88, "bare_electron_affinity_eV": 1.28}, "film": {"formula": "ThTe", "space_group": "Pm-3m", "lattice_lengths_A": [3.852, 3.852, 3.852], "face": "(110)", "cells_in_the_ending": 1, "outer_planes_before_relaxing": "ThTe, ThTe at 2.7 Å", "on_the_relaxed_bare_face": "each element's outermost atom lies at a depth of 0.0 Å for Te and 0.3 Å for Th", "note": "The lattice lengths are the unstrained crystal's, and the bare levels the strained film's.", "bare_work_function_eV": 2.65}, "fit": "1 cell of ThTe(110) on 1 of Na₂O(110), with [001] along [1-10], in 21.1 Å² and 40 atoms; the film is strained by +0.2% and +0.2% in the plane and −0.1% along its normal", "values": {"electron_barrier_eV": -0.22, "hole_barrier_eV": 3.82, "work_of_separation_J_per_m2": 1.99, "shortest_distance_across_A": 2.24, "interface_dipole_eV": 1.59}, "standard_errors": {"electron_barrier_eV": 0.22, "hole_barrier_eV": 0.22, "interface_dipole_eV": 0.22}, "definitions": {"electron_barrier_eV": "The substrate's conduction edge less the Fermi level.", "hole_barrier_eV": "The Fermi level less the substrate's valence edge.", "work_of_separation_J_per_m2": "The energy to part the interface into two relaxed slabs, with the film still strained.", "shortest_distance_across_A": "The shortest distance between an atom of the substrate and one of the film.", "interface_dipole_eV": "How far joining raises the film's levels against the substrate's, from where a common vacuum level puts them.", "standard_errors": "Rough allowances for tied endings, a field in a slab, charge in r²SCAN's bands or a semimetal's gap on the k-mesh. They aren't statistical, and leave out the method's own error."}, "search": ["the learned potential PET-MAD, with D3's dispersion, relaxed 32 placings, and has a work of separation of 2.18 J/m² for this one", "Na₂O ends, before relaxing and in one cell of its face, in Na₂O, Na₂O at 1.9 Å", "ThTe ends, before relaxing and in one cell of its face, in ThTe, ThTe at 2.7 Å"], "other_endings": [], "bonding": "shortest distance across 2.24 Å (Th–O, the film's atom first); contacts within 1.17 times their covalent radii and 0.7 Å of both atoms' shortest: Th–O 4.7 per nm² at 2.24 Å, Te–Na 9.5 per nm² at 2.98 Å", "structure": {"cell_A": [[3.862, 0.0, 0.0], [0.0, 5.461, 0.0], [0.0, 0.0, 44.8]], "symbols": "Na Na O Na Na O Na Na O Na Na O Na Na O Na Na O Na Na O Na Na O Na Na O Na Na O Th Te Th Te Th Te Th Te Th Te", "substrate_atoms": 30, "positions_from_the_learned_potential_A": [[0.0, 3.99, 7.01], [0.0, 1.46, 7.01], [1.93, 2.73, 7.16], [1.93, 1.36, 8.98], [1.93, 4.1, 8.98], [0.0, 5.46, 8.9], [3.86, 4.09, 10.89], [0.0, 1.37, 10.89], [1.93, 2.73, 10.91], [1.93, 1.37, 12.81], [1.93, 4.1, 12.81], [0.0, 0.0, 12.81], [0.0, 4.1, 14.74], [0.0, 1.37, 14.74], [1.93, 2.73, 14.74], [1.93, 1.37, 16.67], [1.93, 4.1, 16.67], [0.0, 0.0, 16.67], [0.0, 4.1, 18.6], [0.0, 1.37, 18.6], [1.93, 2.73, 18.6], [1.92, 1.35, 20.47], [1.93, 4.1, 20.48], [3.86, 5.46, 20.59], [3.86, 4.07, 22.39], [3.85, 1.39, 22.39], [1.92, 2.73, 22.5], [1.92, 1.36, 24.32], [1.93, 4.11, 24.33], [3.85, 0.0, 24.58], [3.84, 0.01, 37.46], [1.92, 2.74, 37.79], [3.85, 2.74, 34.98], [1.92, 0.0, 34.93], [3.86, 0.0, 32.25], [1.93, 2.73, 32.25], [3.85, 2.73, 29.6], [1.92, 0.0, 29.53], [3.85, 5.46, 26.85], [1.92, 2.73, 26.94]], "relaxed_positions_A": [[0.0, 3.99, 7.01], [0.0, 1.46, 7.01], [1.93, 2.73, 7.16], [1.93, 1.36, 8.98], [1.93, 4.1, 8.98], [0.0, 5.46, 8.9], [3.86, 4.09, 10.89], [0.0, 1.37, 10.89], [1.93, 2.73, 10.91], [1.93, 1.37, 12.81], [1.93, 4.1, 12.81], [0.0, 0.0, 12.81], [0.0, 4.1, 14.74], [0.0, 1.37, 14.74], [1.93, 2.73, 14.74], [1.93, 1.37, 16.67], [1.93, 4.1, 16.67], [0.0, 0.0, 16.67], [0.0, 4.1, 18.6], [0.0, 1.37, 18.6], [1.93, 2.73, 18.6], [1.93, 1.36, 20.52], [1.93, 4.1, 20.52], [3.86, 5.46, 20.58], [3.86, 4.07, 22.44], [3.86, 1.39, 22.44], [1.93, 2.73, 22.54], [1.93, 1.36, 24.4], [1.93, 4.1, 24.4], [3.86, 0.0, 24.68], [3.84, 0.01, 37.62], [1.91, 2.74, 37.95], [3.85, 2.73, 35.15], [1.92, 0.0, 35.09], [3.86, 0.0, 32.42], [1.92, 2.73, 32.42], [3.86, 2.73, 29.7], [1.92, 0.0, 29.69], [3.86, 5.46, 26.93], [1.93, 2.73, 27.04]], "largest_force_eV_per_A": 0.07}, "notes_on_the_results": {"warnings": ["The Fermi level has reached r²SCAN's own conduction band, whose carriers hold it back, so the barriers are less sure. The edges are read just behind the relaxed atoms.", "A negative barrier's size isn't reliable, since the edges were corrected after the charge had settled, and the k-mesh misses the band's extremum. It means that there is little or no barrier, and that the other is about the gap."]}, "run_times": ["structure search with the learned potential PET-MAD and D3 (40 atoms): 86 s on 16 vCPUs (AMD EPYC).", "r²SCAN+rVV10 potentials and edges of a bulk crystal in our DFT code (3 atoms): 9 s on 16 vCPUs (AMD EPYC).", "HSE06 band edges of a bulk crystal in our DFT code (3 atoms): 6 s on 16 vCPUs (Intel Xeon).", "r²SCAN+rVV10 relaxation of a slab in our DFT code, 3 runs (10 to 40 atoms): 18 to 79 s each on 16 vCPUs (AMD EPYC).", "r²SCAN+rVV10 single point of a slab in our DFT code, 3 runs (10 to 40 atoms): 9 to 46 s each on 16 vCPUs (AMD EPYC)."]}